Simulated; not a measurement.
{"property": "nucleation of a metal on a surface: a small cluster, flat against heaped", "metal": "W", "atoms": 3, "substrate": "α-cristobalite SiO₂(101) with 4.9 single silanols per nm²", "series": ["W clusters on α-cristobalite SiO₂(101) with 4.9 single silanols per nm², by the number of atoms", "Clusters of 3 atoms on α-cristobalite SiO₂(101) with 4.9 single silanols per nm², by the metal", "Clusters of 3 W atoms, by the substrate"], "slab": "The slab was cut from the bulk crystal, with two sheets of tetrahedra. Its lowest layers are held at the bulk's places, and their cut bonds are capped with H. Its top was annealed with the learned potential PET-MAD-S 1.6, and r²SCAN+rVV10 then chose among several forms. Its cell has 112 atoms.", "method": "Plane-wave PAW DFT, with a dipole correction, a 2×2 k-mesh and 0.03 eV of Gaussian smearing, from which the energies are extrapolated to none. r²SCAN+rVV10 (cutoff 570 eV) chose the structures. PBEsol (510 eV) and rev-vdW-DF2 (510 eV) relaxed those again wherever they give a value, with no wider search. All are on r²SCAN+rVV10's lattice. In the DFT code each final energy had a search for lower electronic states with collinear spins, which doesn't try every magnetic order. There is no spin–orbit, zero-point or thermal term, and no vibrations were calculated. The free atom is in each method's lowest state, which needn't be the real atom's.", "search": "The learned potentials PET-MAD-S v1.6.0 and PET-OMat-S v1.0.0 (with D3) and a third one relaxed 434 random, grown and altered starts, some of them as deep as the lone adatom, and any that split or came within 4.3 Å of its periodic image was dropped. r²SCAN+rVV10 at 450 eV on a 1×1 k-mesh shifted off Γ began to relax 30 of their low structures, and went on with 11, of which 4 had the full settings. A potential also chose some of the relaxations' steps, but every structure here ends on DFT's own forces (at most 0.06 eV/Å, or 0.08 in the other relaxed methods). rev-vdW-DF2's values for the lone adatom are from another structure, which another search had chosen, and which is 0.19 eV lower in that method. The lone adatom was relaxed from a structure that another search had found.", "definitions": "A cluster is heaped if an atom sits on top of others, or stands over 1.2 Å above one and clearly further from the slab, so an upright one counts. Any other is called flat, and can be tilted, puckered or even three-dimensional. Either may be a saddle. One under which a bond of the slab has parted counts apart, as reacted. Reactions, alloying and defects weren't searched for. But for their difference, the energies are of the lower of flat and heaped, and a positive binding is a gain.", "known_errors": "This method missed our own marks against measurements. In r²SCAN+rVV10, dimers' binding on metals had a median error of 47% (0.09 eV; always guessing the measured median gives 34%), too strong in 6 of 14, with the right sign in 10 of 11 changes over 0.1 eV. Lone atoms' binding, nearly all on metals, had a median error of 26% (0.53 eV; always guessing the measured median gives 15%), too strong in 21 of 26, with the right sign in 48 of 62 changes over 0.1 eV. Whether the flat cluster of six is the lower gave the observed wetting in 50 of 59 pairs, and wrongly said 'wets' in 9 and 'does not wet' in 0, while guessing that metals alone are wetted gets 50. No nitride, silica or passivated face was among these. A search of twice the effort from another seed, on 25 random pairs of this sort, ended over 0.1 eV lower for 8 of 129 structures and as much higher for 1 (by at most 1.2 eV, or 11% of that one's binding against free atoms). It found 6 forms that the first hadn't, and missed 3. With a denser mesh (and a metal one layer thicker) or a wider sheet, the binding per atom of 12 clusters of four against free atoms moved by at most 0.09 eV (2%). Heaped less flat moved by at most 0.11 eV (10% of its mean size), but for one case whose new search missed the lowest heap, by 2.0 eV.", "doubts": ["Some of these results are doubtful; see the notes after them."], "note": "Its flat form's atoms differ in height by 1.2 Å, so that form isn't a level layer.", "energies_eV": {"heaped less flat, for the whole cluster (positive if flat is lower)": {"r²SCAN+rVV10": -0.11, "PBEsol": -0.44, "rev-vdW-DF2": -0.39}, "binding per atom, against lone adatoms": {"r²SCAN+rVV10": 2.82, "rev-vdW-DF2": 3.51}, "binding of the last atom, against a lone adatom": {"r²SCAN+rVV10": 4.35, "rev-vdW-DF2": 5.33}, "energy per atom over the bulk metal": {"r²SCAN+rVV10": 5.05, "PBEsol": 4.88, "rev-vdW-DF2": 4.62}, "binding per atom, against free atoms": {"r²SCAN+rVV10": 3.31, "PBEsol": 4.26, "rev-vdW-DF2": 4.11}}, "agreement_on_the_sign": {"heaped less flat, for the whole cluster (positive if flat is lower)": "all 3 methods agree", "binding per atom, against lone adatoms": "all 2 methods agree"}, "reacted_over_the_lowest_intact_in_r²SCAN+rVV10_eV": -4.44, "structures_in_r²SCAN+rVV10": {"surface_cell_ang": [[12.86, 0.0], [-2.05, 12.69]], "flat": {"shape": "planar", "raised_atoms": 0, "distances_between_neighbours_ang": [2.25, 2.32, 2.33], "each_atom's_nearest_in_the_slab_ang": ["H 2.48", "O 2.43, O 2.57", "O 2.37"], "heights_over_the_clean_slab's_highest_atom_but_H_ang": [2.28, 1.04, 1.18], "largest_move_of_a_slab_atom_but_H_ang": 0.59, "bader_charge_e": 0.23, "atoms'_Hirshfeld_moments_muB": [0.5, -0.9, 0.5], "moment_of_the_cell_muB": 0.0, "highest_filled_and_lowest_empty_level_on_the_mesh_from_the_vacuum_eV": [-3.62, -2.71], "binding_within_the_cluster_lifted_off_and_frozen_eV": 8.1, "binding_of_that_frozen_cluster_to_the_slab_eV": 1.71, "distance_to_its_periodic_image_ang": 10.8, "atoms_from_its_middle_ang": ["W -0.57 0.89 0.78", "W -0.75 -0.98 -0.46", "W 1.31 0.09 -0.32"], "nearest_slab_atoms_ang": ["O 3.16 -0.26 -1.76", "O -1.13 -1.24 -2.85", "H -0.24 2.38 -1.18", "O -2.31 -2.80 -1.37", "H 2.14 2.85 -1.09", "H 4.07 -0.07 -1.48", "Si -2.38 -2.29 -2.93", "H -3.04 -3.29 -0.98"]}, "heaped": {"shape": "planar", "raised_atoms": 2, "distances_between_neighbours_ang": [2.22, 2.25, 2.34], "each_atom's_nearest_in_the_slab_ang": ["H 2.50", "O 2.24, O 2.26", "H 3.42"], "heights_over_the_clean_slab's_highest_atom_but_H_ang": [2.1, 0.9, 3.11], "largest_move_of_a_slab_atom_but_H_ang": 0.29, "bader_charge_e": 0.17, "atoms'_Hirshfeld_moments_muB": [0.0, 0.0, 0.0], "moment_of_the_cell_muB": 0.0, "highest_filled_and_lowest_empty_level_on_the_mesh_from_the_vacuum_eV": [-3.51, -2.65], "binding_within_the_cluster_lifted_off_and_frozen_eV": 8.14, "binding_of_that_frozen_cluster_to_the_slab_eV": 1.78, "distance_to_its_periodic_image_ang": 10.8, "atoms_from_its_middle_ang": ["W -1.31 -0.25 0.06", "W 0.55 0.13 -1.14", "W 0.76 0.12 1.08"], "nearest_slab_atoms_ang": ["O 1.51 -1.53 -2.30", "O 1.07 2.17 -1.96", "H -2.00 1.40 -1.68", "H 1.45 2.60 -1.18", "H 2.44 -1.62 -2.01"]}, "reacted": {"shape": "planar", "distances_between_neighbours_ang": [2.29, 2.29, 2.37], "each_atom's_nearest_in_the_slab_ang": ["H 1.72, O 2.35, O 2.35", "H 1.89, O 1.96", "H 1.91, O 2.09"], "heights_over_the_clean_slab's_highest_atom_but_H_ang": [1.15, 1.64, 1.48], "slab_bonds_parted": {"H–O": 2}, "largest_move_of_a_slab_atom_but_H_ang": 0.52, "bader_charge_e": 2.28, "atoms'_Hirshfeld_moments_muB": [0.1, 0.5, -0.6], "moment_of_the_cell_muB": 0.0, "highest_filled_and_lowest_empty_level_on_the_mesh_from_the_vacuum_eV": [-4.54, -3.23], "distance_to_its_periodic_image_ang": 10.7, "atoms_from_its_middle_ang": ["W -0.60 1.19 -0.27", "W 1.33 -0.11 0.21", "W -0.73 -1.08 0.06"], "nearest_slab_atoms_ang": ["H -0.42 2.13 1.15", "H 0.51 -1.24 1.50", "O 2.61 0.05 -1.26", "O -1.55 -0.38 -1.74", "O -1.50 3.03 -1.42", "H -2.47 3.00 -1.27", "H 2.15 -2.77 -1.40", "Si 2.65 0.69 -2.72", "Si -1.37 -1.01 -3.21"]}}, "lone_adatom": {"binding_against_the_free_atom_eV": {"r²SCAN+rVV10": 0.49, "rev-vdW-DF2": 0.6}, "in_r²SCAN+rVV10": {"each_atom's_nearest_in_the_slab_ang": ["O 2.43, H 2.44, O 2.74"], "heights_over_the_clean_slab's_highest_atom_but_H_ang": [0.82], "largest_move_of_a_slab_atom_but_H_ang": 0.34, "bader_charge_e": 0.17, "atoms'_Hirshfeld_moments_muB": [5.3], "moment_of_the_cell_muB": 6.0, "highest_filled_and_lowest_empty_level_on_the_mesh_from_the_vacuum_eV": [-3.68, -2.03]}}, "free_atom's_unpaired_electrons": {"r²SCAN+rVV10": 6.0, "PBEsol": 6.0, "rev-vdW-DF2": 6.0, "HSE06+D3(BJ)": 6.0}, "bulk_metal_cohesive_energy_eV": {"r²SCAN+rVV10": 8.35, "PBEsol": 9.14, "rev-vdW-DF2": 8.73}, "clean_slab_in_r²SCAN+rVV10": {"band_edges_from_the_vacuum_on_a_2x2_mesh_through_Gamma_eV": [-8.31, -1.59]}, "other_runs": "Those of the lone adatom, the clean slab and the other references are in this pair's record of two atoms, and each smaller cluster's in its own.", "notes_on_the_results": {"doubts": ["Under the flat cluster of 2, a slab atom over 4.5 Å away moved by 1.4 Å, so its energy may include a change of the surface itself.", "Under the flat cluster, a slab atom over 4.5 Å away moved by 1.5 Å, so its energy may include a change of the surface itself.", "With 1, 2 and 3 W a reacted structure lies lower in r²SCAN+rVV10, so the intact ones that the energies use are only metastable.", "The program questioned the state or energy of the lone adatom in HSE06+D3(BJ) (dispersion_reference_change)."]}, "run_times": ["relaxations with a learned potential, and not DFT, 4 runs (115 atoms): 1 to 26 s each on one shared H100.", "search for a cluster's structures on the learned potential PET-MAD-S v1.6.0 (115 atoms): 1,254 s on 8 vCPUs (AMD EPYC).", "search for a cluster's structures on the learned potential PET-OMat-S v1.0.0 (115 atoms): 771 s on 8 vCPUs (AMD EPYC).", "r²SCAN+rVV10 points of a first look at a cluster, in the DFT code, 10 runs (115 atoms): 240 to 421 s each on 8 vCPUs (AMD EPYC).", "r²SCAN+rVV10 points of a first look at a cluster (first steps chosen on PET-OMat-S v1.0.0, corrected to them), in the DFT code, 6 runs (115 atoms): 208 to 658 s each on 8 vCPUs (AMD EPYC).", "r²SCAN+rVV10 points of a first look at a cluster (first steps chosen on PET-MAD-S v1.6.0, corrected to them), in the DFT code, 4 runs (115 atoms): 221 to 476 s each on 8 vCPUs (AMD EPYC).", "r²SCAN+rVV10 points that relax a cluster, in the DFT code, 6 runs (115 atoms): 197 to 306 s each on 8 vCPUs (AMD EPYC).", "r²SCAN+rVV10 points that relax a cluster (first steps chosen on PET-MAD-S v1.6.0, corrected to them), in the DFT code, 3 runs (115 atoms): 68 to 447 s each on 8 vCPUs (AMD EPYC).", "r²SCAN+rVV10 points that relax a cluster, with the search for lower states, in the DFT code, 2 runs (115 atoms): 368 to 525 s each on 16 vCPUs (AMD EPYC).", "r²SCAN+rVV10 points that relax a cluster, with the search for lower states (first steps chosen on PET-MAD-S v1.6.0, corrected to them), in the DFT code (115 atoms): 265 s on 16 vCPUs (AMD EPYC).", "search for a cluster's structures at the lone adatom's depth, on the learned potential PET-MAD-S v1.6.0 (115 atoms): 387 s on 16 vCPUs (AMD EPYC).", "search for a cluster's structures at the lone adatom's depth, on the learned potential PET-OMat-S v1.0.0 (115 atoms): 336 s on 16 vCPUs (AMD EPYC).", "r²SCAN+rVV10 points of a first look at a cluster (first steps chosen on PET-MAD-S v1.6.0, corrected to them), in the DFT code, 5 runs (115 atoms): 26 to 49 s each on one H100.", "r²SCAN+rVV10 points of a first look at a cluster (first steps chosen on PET-OMat-S v1.0.0, corrected to them), in the DFT code, 5 runs (115 atoms): 29 to 44 s each on one H100.", "r²SCAN+rVV10 points that relax a cluster (first steps chosen on PET-MAD-S v1.6.0, corrected to them), in the DFT code, 2 runs (115 atoms): 26 to 73 s each on one H100.", "r²SCAN+rVV10 points that relax a cluster, with the search for lower states (first steps chosen on PET-MAD-S v1.6.0, corrected to them), in the DFT code (115 atoms): 63 s on one H100.", "PBEsol points that relax a cluster, with the search for lower states, in the DFT code, 2 runs (115 atoms): 208 to 324 s each on 16 vCPUs (AMD EPYC).", "rev-vdW-DF2 points that relax a cluster, with the search for lower states, in the DFT code, 2 runs (115 atoms): 226 to 326 s each on 16 vCPUs (AMD EPYC).", "r²SCAN+rVV10 single points of a cluster lifted off its slab, with the search for lower states, in the DFT code, 2 runs (3 atoms): 125 to 230 s each on 8 vCPUs (AMD EPYC)."]}